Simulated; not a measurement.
{"material": "amorphous Sb₂₃Ge₁₀Si₁₀Te₅₇", "family": "chalcogenide glasses", "design": {"Ge": 10, "As": 0, "Sb": 23, "Si": 10, "Ga": 0, "chalcogens": {"Te": 100}}, "nominal_atomic_percent": {"Sb": 23, "Ge": 10, "Si": 10, "Te": 57.0}, "method": "One small cell of this glass, which a learned potential quenched from the melt. r²SCAN-D3 in the DFT code relaxed the atoms without spin, in a cell whose volume the potential had set, and HSE06 was run on the result. A gap lies between a cell's highest filled and lowest empty levels at Γ. The gap without tail states leaves about four orbitals per hundred atoms out of each band. The formation energy is from the elements' crystals, with no correction. The quench is many orders of magnitude faster than any real melt's, and the glass has no hydrogen or pores, so a deposited film may be denser or lighter. This composition may crystallise or unmix when it is really melted. In tests r²SCAN-D3 lowered the potential's resting cells by 20 to 75 meV/atom, so the potential's structures are approximate.", "check_against_measurements": "None of these values has been checked against measurements.", "atoms_in_the_cell": {"Ge": 8, "Sb": 18, "Si": 8, "Te": 45}, "shows_crystalline_order": false, "formation_energy_ev_per_atom": 0.01, "r2scan_gap_ev": 0.178, "r2scan_gap_without_tail_states_ev": 1.194, "hse06_gap_ev": 0.312, "hse06_gap_without_tail_states_ev": 1.5, "relaxation": {"converged": true, "steps": 30, "energy_change_ev": -2.866, "largest_force_left_ev_per_angstrom": 0.071}, "structure_from_the_learned_potential": {"cubic_cell_side_angstrom": 13.961, "positions_angstrom": {"Ge": [[8.413, 3.841, 3.76], [1.438, 0.23, 5.507], [12.56, 2.46, 10.783], [10.083, 6.995, 5.89], [2.693, 5.764, 5.635], [2.275, 10.878, 1.589], [6.311, 2.349, 1.153], [5.01, 5.767, 0.004]], "Sb": [[9.214, 4.433, 11.514], [13.189, 5.613, 8.298], [7.453, 4.591, 0.066], [5.09, 13.259, 13.348], [3.175, 8.419, 12.26], [0.587, 0.076, 13.639], [12.867, 13.898, 7.805], [1.087, 7.696, 4.739], [5.023, 9.011, 10.108], [10.478, 12.147, 7.767], [7.399, 1.313, 7.106], [11.111, 5.143, 0.896], [5.228, 4.392, 7.947], [11.963, 2.691, 4.717], [5.017, 5.79, 4.204], [6.568, 11.627, 5.44], [1.401, 7.05, 1.913], [4.87, 13.908, 6.604]], "Si": [[10.725, 9.422, 1.148], [3.361, 8.761, 1.962], [4.728, 12.774, 8.929], [5.593, 5.009, 10.465], [12.094, 9.057, 8.337], [3.292, 12.431, 3.082], [12.638, 10.513, 0.418], [6.861, 11.995, 9.465]], "Te": [[7.694, 0.386, 0.13], [6.635, 10.849, 11.689], [4.359, 8.657, 4.285], [12.683, 6.077, 5.358], [7.95, 6.111, 2.473], [11.175, 6.79, 12.414], [2.235, 11.694, 13.045], [2.293, 0.757, 2.977], [11.971, 12.8, 13.558], [7.215, 6.868, 10.732], [8.705, 13.505, 5.305], [11.455, 10.759, 10.066], [13.639, 4.804, 11.224], [10.621, 2.106, 12.488], [5.691, 12.395, 2.529], [11.8, 10.15, 6.096], [12.703, 13.863, 4.889], [4.309, 0.505, 10.738], [10.185, 2.292, 2.54], [10.61, 6.971, 8.653], [3.442, 5.442, 11.821], [9.724, 11.171, 2.678], [2.512, 11.643, 5.364], [8.443, 0.01, 9.527], [3.597, 6.651, 7.94], [7.592, 10.201, 7.862], [13.701, 4.094, 0.371], [6.141, 2.514, 3.818], [5.282, 8.456, 0.295], [9.2, 8.64, 13.301], [0.277, 3.549, 3.203], [1.564, 3.413, 6.132], [3.907, 1.853, 0.151], [13.845, 10.812, 2.623], [0.477, 8.173, 8.617], [6.724, 2.903, 11.301], [8.101, 9.428, 3.979], [3.076, 2.638, 8.444], [3.062, 10.923, 9.005], [13.66, 8.942, 12.752], [3.404, 4.942, 2.007], [9.059, 4.468, 6.188], [0.447, 0.619, 10.872], [11.697, 7.482, 2.458], [11.581, 2.388, 8.315]]}}, "structure_relaxed_by_dft": {"cubic_cell_side_angstrom": 13.961, "positions_angstrom": {"Ge": [[8.319, 4.249, 4.214], [1.588, 0.341, 5.53], [12.582, 2.383, 10.729], [10.002, 7.496, 5.665], [2.423, 5.521, 5.686], [2.412, 10.901, 1.674], [6.799, 2.529, 1.483], [5.185, 6.005, 0.088]], "Sb": [[9.348, 4.9, 10.171], [12.882, 5.495, 8.175], [7.667, 4.882, 0.405], [5.964, 13.461, 13.701], [2.627, 8.837, 12.617], [0.377, 13.928, 13.672], [12.622, 13.431, 7.542], [1.026, 7.687, 4.936], [3.97, 9.307, 10.041], [10.277, 11.773, 7.592], [7.701, 1.135, 7.413], [10.847, 4.707, 0.442], [4.999, 3.868, 8.177], [12.479, 3.031, 4.906], [4.885, 5.668, 4.424], [6.264, 11.883, 5.444], [1.312, 7.217, 1.975], [5.018, 0.229, 6.741]], "Si": [[10.731, 9.029, 0.715], [3.443, 8.742, 2.12], [4.62, 13.109, 9.027], [5.782, 4.813, 10.489], [12.442, 9.312, 8.202], [3.318, 12.533, 3.107], [12.755, 10.057, 0.013], [6.51, 11.803, 9.418]], "Te": [[8.379, 0.581, 0.836], [6.133, 10.447, 11.508], [4.25, 8.504, 4.541], [12.521, 6.171, 5.275], [7.596, 6.348, 2.823], [11.049, 6.476, 11.971], [2.578, 11.647, 13.122], [2.513, 0.907, 3.017], [11.963, 12.417, 13.557], [7.26, 6.807, 10.071], [8.711, 13.426, 5.37], [12.056, 11.069, 9.928], [13.652, 4.729, 11.062], [10.674, 1.895, 12.401], [5.71, 12.064, 2.264], [12.428, 10.477, 5.971], [12.861, 0.055, 4.716], [4.542, 0.937, 10.804], [10.187, 2.928, 2.969], [10.358, 7.872, 8.352], [3.75, 5.426, 11.914], [9.978, 10.885, 2.309], [2.647, 11.713, 5.402], [8.435, 13.447, 9.661], [3.814, 6.369, 7.8], [6.705, 10.094, 7.605], [12.827, 2.396, 0.628], [6.235, 2.642, 4.059], [5.504, 8.551, 0.627], [9.078, 8.419, 12.902], [0.314, 3.636, 2.848], [0.915, 3.696, 6.914], [4.636, 1.942, 0.186], [13.901, 10.084, 2.286], [0.553, 7.86, 8.488], [7.487, 3.215, 11.522], [8.251, 9.714, 4.082], [2.743, 2.511, 9.259], [2.555, 11.655, 9.314], [13.793, 8.73, 12.061], [3.529, 5.075, 1.931], [8.579, 5.257, 6.555], [0.434, 0.508, 10.901], [11.391, 6.984, 2.071], [11.582, 2.165, 8.299]]}}, "run_times": ["a learned potential's quench at 0.5 K/ps in LAMMPS, 4 melts to a run, 4 runs (400 atoms): 5,565 to 5,622 s each on 4 vCPUs (AMD EPYC).", "a learned potential's quench of 6 small cells in LAMMPS (79 atoms): 208 s on 4 vCPUs (AMD EPYC).", "r²SCAN-D3 relaxation, 6 runs (79 atoms): 195 to 694 s each on 16 vCPUs (Intel Xeon).", "r²SCAN-D3 single point, 6 runs (79 atoms): 11 to 30 s each on 16 vCPUs (Intel Xeon).", "HSE06 single point, 6 runs (79 atoms): 41 to 89 s each on 16 vCPUs (Intel Xeon)."]}